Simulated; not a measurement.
{"subject": "Diffusion of Cu in place of Si, with one Si vacancy, along the coincidence interface of tetragonal MoSi2(110) with Ti-terminated TiN(111)", "series": ["Vacancies, alone or with a guest, diffusing along the coincidence interface of tetragonal MoSi2(110) with Ti-terminated TiN(111), in which the moving element changes", "Diffusion of Cu in place of Si, with one Si vacancy, along interfaces of MoSi2 (C11b), in which the liner or cap changes"], "method": "Plane-wave PAW r²SCAN, at a cutoff of 510 eV, with no spin–orbit coupling, zero-point energy, tunnelling or entropy. The periodic cell has 135 sites and one defect, 9.0 Å from its images. Its size is fixed, as are the atoms at its second interface, 13.6 Å away through the MoSi2 and 9.6 Å on the other side. The perfect crystal's cell has 81 sites, and meshes that are about as dense. The perfect crystal's lowest form was also relaxed in r²SCAN in a cell of 432 sites. That changes its lowest energy by -0.67 eV in r²SCAN, -0.64 eV in PBEsol and -0.63 eV in RPBE, and the segregation energies count from there. The perfect crystal's barriers are still the smaller cell's. A learned potential proposed the defect's forms and the hops between them, some of several atoms at once, from 4.5 Å into the MoSi2, where heights are negative, to 1.0 Å beyond the interface. The guest wasn't tried on the sites of the TiN or inside that, where it may lie lower. An optimiser of ours then relaxed on r²SCAN's forces the forms that might be lowest, and the forms and saddles of the lowest routes, aiming at 0.03 eV/Å, on 6 k-points and with a Gaussian smearing of 0.25 eV. Those runs had no spin. Hops in which atoms pass from site to site in a ring round the cell, or that take an antisite about half its width from the rest of the defect, were left out. Each relaxed hop was traced from end to end, in steps that move no atom by more than about 1 Å, so a short one may have no points but its ends and its top. No frequencies were calculated. Each energy is a single point on 35 k-points, with a search for lower electronic states, extrapolated from a smearing of 0.15 eV. There the program solves a few k-points and interpolates to the rest, and the search's trials take a coarser mesh. The other methods are such single points on r²SCAN's deciding structures, on 35 k-points, scaled to their own volume of MoSi2: PBEsol (480 eV, lengths × 0.9978) and RPBE (480 eV, lengths × 1.0101). Lengths, charges and moments are r²SCAN's. A route is a chain of hops that carries Cu on without end, at least partly along the named direction, and its migration barrier is its highest point over that defect's lowest form. A guest and its vacancy or extra atom travel together, within about half the cell's width, so routes on which they part are left out. Of the host's atoms only Si was sent from site to site, so forms and routes with antisites weren't sought, though any that turned up count. They could raise or lower the barrier. Each migration barrier counts from the lowest state in its own cell, so where the interface binds the mover it can have a higher one than the crystal and still carry more.", "known_errors": "In random cases without a gap, a second search, twice as hard and on another potential, changed the easiest direction's value by 0.03 eV on average (2% of the mean value), and by over 0.1 eV in 4 of 32, and the other direction's by 0.02 eV on average (1% of the mean value), and by over 0.1 eV in 3 of 32. In tests, mostly of metals' grain boundaries, a new search in a cell of about twice the area changed the easiest direction's value by 0.15 eV on average (8% of the mean value), and by over 0.1 eV in 7 of 12, and the other direction's by 0.13 eV on average (6% of the mean value), and by over 0.1 eV in 3 of 11. One ordered boundary or interface at 0 K isn't a real one, which is more disordered and has many routes. In MoSi2 and WSi2 a defect's energy can converge slowly with the cell's size. So a weak binding's sign may differ at a lower coverage. ", "lab_check": "This sort missed its lab check, of activation energies along wires' interfaces. Differences between liners or caps were off by 0.39 eV, or 128% of their measured size. Real liners and caps are often amorphous, and ours are crystals.", "clean_interface": {"method": "r²SCAN", "surface_cells_of_wire_and_partner": [4, 9], "angle_between_their_shortest_lattice_vectors_deg": 0.1, "wire_strain_percent": 0, "partner_principal_strains_percent": [0.9, 0.6], "wire_thickness_A": 13.6, "partner_thickness_A": 9.6, "wire_atoms_in_a_full_layer": 12, "wire_atoms_added_at_the_interface": 0, "wires_outer_layers": [{"atoms": 12, "spacing_from_the_partners_first_layer_A": 2.34}], "pairs_across_the_interface": {"Mo-N": {"shortest_A": 3.6}, "Mo-Ti": {"shortest_A": 2.52, "within_3.77_A": {"pairs_per_nm2": 24.0, "mean_A": 3.26}}, "Si-N": {"shortest_A": 3.49}, "Si-Ti": {"shortest_A": 2.47, "within_3.25_A": {"pairs_per_nm2": 19.8, "mean_A": 2.66}}}, "work_of_separation_J_m2": 4.33, "work_of_parting_one_layer_within_the_wire_J_m2": 3.93, "found_by": "learned potentials' searches over translations and the number of the wire's formula units, with the lowest forms relaxed in r²SCAN. The orientation and termination were chosen, and the interface was kept sharp."}, "in_the_perfect_crystal": [{"defect": "Cu in place of Si, with one Si vacancy", "searched": {"PET-MAD": {"starts": 42, "forms": 12, "paths": 11}, "r²SCAN": {"forms": 7, "paths": 2}}, "forms": [{"form": "A", "Cu": {"neighbours_A": {"Si": [2.45, 2.45, 2.53, 2.58, 3.15, 3.15, 3.18, 3.18], "Mo": [2.65, 2.68, 2.7, 2.7, 2.73]}, "next_atom_beyond_those_A": 4.11, "Voronoi_volume_A3": 14.7, "from_the_nearest_Si_site_A": 0.09, "Bader_charge_e": -0.14}, "emptiest_Si_site_before_it_was_emptied": {"neighbours_A": {"Si": [2.58, 2.63, 2.63, 2.63, 2.63, 3.2, 3.2, 3.2, 3.2], "Mo": [2.6, 2.6, 2.6, 2.6, 2.62]}, "next_atom_beyond_those_A": 4.11, "Voronoi_volume_A3": 13.4}, "nearest_atom_to_that_site_now_A": 2.48, "Cu_to_that_A": 2.56, "over_the_lowest_form_eV": {"r²SCAN": 0.0}}, {"form": "B", "Cu": {"neighbours_A": {"Si": [2.52, 2.52, 2.52, 2.52, 2.54, 3.17, 3.17, 3.18, 3.18], "Mo": [2.65, 2.69, 2.69, 2.69, 2.69]}, "next_atom_beyond_those_A": 4.07, "Voronoi_volume_A3": 13.2, "from_the_nearest_Si_site_A": 0.06, "Bader_charge_e": -0.17}, "emptiest_Si_site_before_it_was_emptied": {"neighbours_A": {"Si": [2.58, 2.63, 2.63, 2.63, 2.63, 3.2, 3.2, 3.2, 3.2], "Mo": [2.6, 2.6, 2.6, 2.6, 2.62]}, "next_atom_beyond_those_A": 4.11, "Voronoi_volume_A3": 13.4}, "nearest_atom_to_that_site_now_A": 2.48, "Cu_to_that_A": 6.36, "over_the_lowest_form_eV": {"r²SCAN": 0.13}}, {"form": "C", "Cu": {"neighbours_A": {"Si": [2.52, 2.52, 2.52, 2.52, 2.53, 3.16, 3.17, 3.17, 3.17], "Mo": [2.65, 2.69, 2.69, 2.69, 2.69]}, "next_atom_beyond_those_A": 4.07, "Voronoi_volume_A3": 13.1, "from_the_nearest_Si_site_A": 0.05, "Bader_charge_e": -0.18}, "emptiest_Si_site_before_it_was_emptied": {"neighbours_A": {"Si": [2.58, 2.63, 2.63, 2.63, 2.63, 3.2, 3.2, 3.2, 3.2], "Mo": [2.6, 2.6, 2.6, 2.6, 2.62]}, "next_atom_beyond_those_A": 4.11, "Voronoi_volume_A3": 13.4}, "nearest_atom_to_that_site_now_A": 2.46, "Cu_to_that_A": 6.1, "over_the_lowest_form_eV": {"r²SCAN": 0.16}}, {"form": "D", "Cu": {"neighbours_A": {"Si": [2.47, 2.47, 2.5, 2.56, 2.56], "Mo": [2.66, 2.66, 2.67, 2.73, 2.73]}, "next_atom_beyond_those_A": 3.17, "Voronoi_volume_A3": 13.3, "from_the_nearest_Si_site_A": 0.09, "Bader_charge_e": -0.21}, "emptiest_Si_site_before_it_was_emptied": {"neighbours_A": {"Si": [2.58, 2.63, 2.63, 2.63, 2.63, 3.2, 3.2, 3.2, 3.2], "Mo": [2.6, 2.6, 2.6, 2.6, 2.62]}, "next_atom_beyond_those_A": 4.11, "Voronoi_volume_A3": 13.4}, "nearest_atom_to_that_site_now_A": 2.47, "Cu_to_that_A": 3.12, "over_the_lowest_form_eV": {"r²SCAN": 0.32}}], "main_hops": [{"hop": 1, "between_forms": ["A", "A"], "atoms_that_move_A": [["Cu", 2.5]], "Cu_at_the_top": {"neighbours_A": {"Mo": [2.46, 2.46], "Si": [2.53, 2.53, 2.53, 2.53]}, "next_atom_beyond_those_A": 3.19, "Voronoi_volume_A3": 16.3, "Bader_charge_e": -0.02}, "top_over_its_two_ends_eV": {"r²SCAN": [0.34, 0.34]}, "top_over_the_lowest_form_eV": {"r²SCAN": 0.34}}, {"hop": 2, "between_forms": ["D", "A"], "atoms_that_move_A": [["Si", 2.52]], "Si_at_the_top": {"neighbours_A": {"Cu": [2.32], "Mo": [2.39, 2.4], "Si": [2.43]}, "next_atom_beyond_those_A": 2.78, "Voronoi_volume_A3": 16.4, "Bader_charge_e": 0.05}, "top_over_its_two_ends_eV": {"r²SCAN": [0.27, 0.59]}, "top_over_the_lowest_form_eV": {"r²SCAN": 0.59}}], "lowest_route_in_any_direction": {"hops_in_a_repeat": 10, "repeat_A": 4.53, "highest_hop": 2}}], "at_the_interface": [{"defect": "Cu in place of Si, with one Si vacancy", "searched": {"PET-MAD": {"starts": 178, "forms": 143, "paths": 170}, "r²SCAN": {"forms": 11, "paths": 8, "further_tops_looked_at": 4}}, "forms": [{"form": "A", "Cu": {"height_A": -0.99, "neighbours_A": {"Si": [2.59, 2.64, 2.68, 2.69], "Ti": [2.61, 2.69], "Mo": [2.64, 2.64, 2.66, 2.77]}, "next_atom_beyond_those_A": 3.14, "Voronoi_volume_A3": 14.4, "from_the_nearest_Si_site_A": 0.19, "Bader_charge_e": -0.42}, "emptiest_Si_site_before_it_was_emptied": {"height_A": -1.41, "neighbours_A": {"Mo": [2.44, 2.6, 2.64, 2.64], "Si": [2.45, 2.56, 2.56, 2.57, 3.03, 3.03], "Ti": [2.47]}, "next_atom_beyond_those_A": 3.97, "Voronoi_volume_A3": 12.9}, "nearest_atom_to_that_site_now_A": 2.27, "Cu_to_that_A": 4.51, "over_the_lowest_form_eV": {"r²SCAN": 0.0}}, {"form": "B", "Cu": {"height_A": -1.01, "neighbours_A": {"Si": [2.58, 2.59, 2.61, 3.11], "Mo": [2.61, 2.62, 2.79, 2.86], "Ti": [2.62, 2.67]}, "next_atom_beyond_those_A": 3.24, "Voronoi_volume_A3": 15.5, "from_the_nearest_Si_site_A": 0.07, "Bader_charge_e": -0.5}, "emptiest_Si_site_before_it_was_emptied": {"height_A": -1.41, "neighbours_A": {"Mo": [2.44, 2.6, 2.64, 2.64], "Si": [2.45, 2.56, 2.56, 2.57, 3.03, 3.03], "Ti": [2.47]}, "next_atom_beyond_those_A": 3.97, "Voronoi_volume_A3": 12.9}, "nearest_atom_to_that_site_now_A": 2.27, "Cu_to_that_A": 2.53, "over_the_lowest_form_eV": {"r²SCAN": 0.0}}, {"form": "C", "Cu": {"height_A": -0.99, "neighbours_A": {"Si": [2.58, 2.59, 2.59], "Ti": [2.61, 2.7], "Mo": [2.61, 2.69, 2.71, 2.84]}, "next_atom_beyond_those_A": 3.27, "Voronoi_volume_A3": 15.8, "from_the_nearest_Si_site_A": 0.16, "Bader_charge_e": -0.49}, "emptiest_Si_site_before_it_was_emptied": {"height_A": -1.06, "neighbours_A": {"Si": [2.56, 2.6, 2.69, 2.7], "Mo": [2.56, 2.61, 2.68, 2.69], "Ti": [2.68, 2.69]}, "next_atom_beyond_those_A": 3.26, "Voronoi_volume_A3": 14.1}, "nearest_atom_to_that_site_now_A": 2.34, "Cu_to_that_A": 2.69, "over_the_lowest_form_eV": {"r²SCAN": 1.05}}, {"form": "D", "Cu": {"height_A": -0.95, "neighbours_A": {"Si": [2.51, 2.51, 2.7], "Ti": [2.63, 2.65], "Mo": [2.64, 2.71, 2.72, 2.82]}, "next_atom_beyond_those_A": 3.22, "Voronoi_volume_A3": 15.6, "from_the_nearest_Si_site_A": 0.21, "Bader_charge_e": -0.51}, "emptiest_Si_site_before_it_was_emptied": {"height_A": -1.1, "neighbours_A": {"Mo": [2.59, 2.59, 2.65, 2.66], "Si": [2.6, 2.64, 2.7, 2.7], "Ti": [2.69, 2.69]}, "next_atom_beyond_those_A": 3.24, "Voronoi_volume_A3": 14.2}, "nearest_atom_to_that_site_now_A": 2.46, "Cu_to_that_A": 2.57, "over_the_lowest_form_eV": {"r²SCAN": 1.05}}], "main_hops": [{"hop": 1, "between_forms": ["one that isn't listed", "one that isn't listed"], "atoms_that_move_A": [["Si", 2.53]], "Si_at_the_top": {"height_A": -2.99, "neighbours_A": {"Mo": [2.38, 2.39], "Cu": [2.43], "Si": [2.46]}, "next_atom_beyond_those_A": 2.88, "Voronoi_volume_A3": 16.7, "Bader_charge_e": -0.0}, "top_over_the_lowest_form_eV": {"r²SCAN": 1.79}}, {"hop": 2, "between_forms": ["D", "C"], "atoms_that_move_A": [["Cu", 2.55]], "Cu_at_the_top": {"height_A": -1.2, "neighbours_A": {"Si": [2.43, 2.54], "Mo": [2.44, 2.5], "Ti": [2.63]}, "next_atom_beyond_those_A": 3.18, "Voronoi_volume_A3": 17.6, "Bader_charge_e": -0.38}, "top_over_its_two_ends_eV": {"r²SCAN": [0.76, 0.77]}, "top_over_the_lowest_form_eV": {"r²SCAN": 1.82}}], "lowest_route_along_[-111]": {"hops_in_a_repeat": 16, "repeat_A": {"[-111]": 4.54, "the normal to [-111]": 7.84}, "highest_hop": 2, "migration_barrier_eV": {"r²SCAN": 1.82, "PBEsol": 1.74, "RPBE": 1.66}}, "lowest_route_along_the_normal_to_[-111]": {"hops_in_a_repeat": 16, "repeat_A": {"[-111]": 4.54, "the normal to [-111]": 7.84}, "highest_hop": 2, "migration_barrier_eV": {"r²SCAN": 1.82, "PBEsol": 1.74, "RPBE": 1.66}}}], "result": {"along [-111]": {"migration_barrier_eV": {"r²SCAN": 1.82, "PBEsol": 1.74, "RPBE": 1.66}}, "along the normal to [-111]": {"migration_barrier_eV": {"r²SCAN": 1.82, "PBEsol": 1.74, "RPBE": 1.66}}, "segregation_energy_eV_negative_if_bound": {"r²SCAN": -1.23, "PBEsol": -1.09, "RPBE": -1.06}, "easiest_top_over_the_lowest_state_in_the_perfect_crystal_eV": {"r²SCAN": 0.58, "PBEsol": 0.65, "RPBE": 0.6}, "easiest_direction_less_the_perfect_crystal_eV": {"r²SCAN": 1.22, "PBEsol": 1.23, "RPBE": 1.17}, "with_the_segregation_energy_counted": {"about": "That difference plus the segregation energy is the change in the activation energy of the flux that this defect carries, while it's dilute and in equilibrium with the perfect crystal. A strongly bound one soon fills its sites, and then gains less. Another defect may carry more."}, "log10_rates": {"about": "The common logarithm of (kT/h) exp(−E/kT), per second, with that migration barrier as E. The prefactor is assumed, and entropies and correlation are left out, so it may be off by a few powers of ten. It's for a defect that is already there.", "at_100_C": {"easiest direction": {"r²SCAN": -11.7, "PBEsol": -10.6, "RPBE": -9.5, "spread": 2.2}}, "at_400_C": {"easiest direction": {"r²SCAN": -0.5, "PBEsol": 0.1, "RPBE": 0.7, "spread": 1.2}}}}, "structures": {"of": "Cu in place of Si, with one Si vacancy, at the interface, relaxed in r²SCAN", "cell_A": [[9.0347, 0.0, 0.0], [4.4959, 7.8367, 0.0], [1.122, 0.6498, 23.1592]], "interface_at_z_A": 11.58, "symbols": "Mo Mo Mo Mo N N N N N N N N N Ti Ti Ti Ti Ti Ti Ti Ti Ti Si Si Si Si Si Si Si Si Mo Mo Mo Mo Mo Mo Mo Mo Mo Mo Mo Mo Mo Mo Mo Mo Mo Mo Mo Mo Ti Ti Ti Ti Ti Ti Ti Ti Ti N N N N N N N N N Ti Ti Ti Ti Ti Ti Ti Ti Ti N N N N N N N N N Ti Ti Ti Ti Ti Ti Ti Ti Ti Si Si Si Si Si Si Si Si Si Si Si Si Si Si Si Si Si Si Si Si Si Si Si Si Si Si Si Si Si Si Si Si Si Si Si Si Si Si Cu", "lowest_form_A": [[6.08, 7.78, 22.3], [10.6, 7.78, 22.23], [3.84, 3.87, 22.32], [8.34, 3.87, 22.3], [10.6, 6.02, 18.74], [7.62, 0.83, 18.73], [9.1, 3.43, 18.81], [4.58, 6.04, 18.8], [1.58, 0.82, 18.81], [3.08, 3.43, 18.8], [7.6, 6.05, 18.8], [4.58, 0.82, 18.74], [6.09, 3.43, 18.8], [9.11, 5.2, 19.95], [10.59, 7.78, 19.71], [7.58, 2.53, 19.94], [12.1, 5.19, 19.9], [13.57, 7.78, 19.94], [10.6, 2.55, 20.03], [6.1, 5.18, 20.01], [7.62, 7.78, 19.95], [4.6, 2.54, 19.9], [3.79, 1.31, 22.15], [10.63, 2.57, 22.5], [8.43, 1.29, 22.16], [6.06, 2.59, 22.18], [6.07, 5.16, 22.48], [12.87, 6.44, 22.18], [10.64, 5.1, 22.15], [8.3, 6.46, 22.19], [6.11, 5.18, 1.38], [10.61, 5.17, 1.34], [3.85, 1.25, 1.34], [8.35, 1.24, 1.39], [7.24, 3.2, 3.63], [2.72, 3.21, 3.64], [9.48, 7.12, 3.62], [4.97, 7.12, 3.63], [8.38, 1.25, 5.9], [3.86, 1.24, 5.88], [10.62, 5.16, 5.89], [6.11, 5.16, 5.9], [5.0, 7.12, 8.15], [9.47, 7.11, 8.12], [2.76, 3.21, 8.13], [7.25, 3.19, 8.19], [6.22, 5.1, 10.45], [10.58, 5.22, 10.4], [3.93, 1.18, 10.39], [8.28, 1.19, 10.4], [4.59, 2.58, 12.7], [6.06, 5.19, 12.95], [7.57, 7.77, 12.69], [7.59, 2.58, 12.74], [9.06, 5.16, 12.69], [10.59, 7.79, 12.66], [10.61, 2.57, 12.56], [12.1, 5.16, 12.74], [13.62, 7.8, 12.77], [6.09, 1.7, 13.85], [7.58, 4.31, 13.93], [9.08, 6.91, 13.84], [9.12, 1.71, 13.86], [10.59, 4.28, 13.85], [12.1, 6.92, 13.85], [3.06, 1.7, 13.84], [4.56, 4.29, 13.93], [6.08, 6.93, 13.93], [4.59, 0.82, 15.03], [6.07, 3.4, 15.12], [7.61, 6.07, 15.12], [7.58, 0.82, 15.05], [9.1, 3.43, 15.07], [10.59, 6.05, 15.03], [1.58, 0.83, 15.07], [3.07, 3.43, 15.06], [4.54, 6.06, 15.13], [10.58, 7.78, 16.29], [7.61, 2.57, 16.33], [9.1, 5.16, 16.33], [13.62, 7.8, 16.33], [10.6, 2.56, 16.33], [12.09, 5.16, 16.33], [7.57, 7.8, 16.33], [4.56, 2.56, 16.33], [6.08, 5.18, 16.37], [9.07, 6.9, 17.53], [6.1, 1.7, 17.53], [7.59, 4.3, 17.63], [12.12, 6.91, 17.54], [9.1, 1.68, 17.58], [10.61, 4.31, 17.57], [6.08, 6.91, 17.63], [3.09, 1.69, 17.57], [4.59, 4.3, 17.61], [8.36, 6.48, 1.31], [6.09, 7.78, 1.36], [3.84, 6.48, 1.36], [10.6, 7.78, 1.31], [6.11, 2.56, 1.36], [3.82, 3.85, 1.42], [1.61, 2.57, 1.43], [8.36, 3.86, 1.36], [9.5, 4.52, 3.64], [7.22, 5.81, 3.66], [4.99, 4.52, 3.67], [11.73, 5.81, 3.64], [7.25, 0.6, 3.66], [4.97, 1.89, 3.64], [2.74, 0.6, 3.64], [9.49, 1.89, 3.66], [10.64, 2.55, 5.93], [8.36, 3.85, 5.94], [6.13, 2.56, 5.92], [3.85, 3.85, 5.96], [12.89, 6.47, 5.93], [10.61, 7.76, 5.9], [8.37, 6.47, 5.9], [6.1, 7.77, 5.94], [2.73, 0.62, 8.23], [9.53, 1.91, 8.27], [7.3, 0.59, 8.13], [4.99, 1.89, 8.18], [4.97, 4.52, 8.3], [11.77, 5.81, 8.24], [9.53, 4.48, 8.22], [7.24, 5.8, 8.21], [8.37, 6.47, 10.43], [6.01, 7.9, 10.48], [10.66, 7.73, 10.17], [6.12, 2.53, 10.47], [3.6, 3.76, 10.53], [8.55, 3.69, 10.48], [12.94, 6.38, 10.59]], "top_of_the_easiest_route_A": [[6.08, 7.78, 22.3], [10.6, 7.78, 22.23], [3.84, 3.87, 22.32], [8.34, 3.87, 22.3], [10.6, 6.02, 18.74], [7.62, 0.83, 18.73], [9.1, 3.43, 18.81], [4.58, 6.04, 18.8], [1.58, 0.82, 18.81], [3.08, 3.43, 18.8], [7.6, 6.05, 18.8], [4.58, 0.82, 18.74], [6.09, 3.43, 18.8], [9.11, 5.2, 19.95], [10.59, 7.78, 19.71], [7.58, 2.53, 19.94], [12.1, 5.19, 19.9], [13.57, 7.78, 19.94], [10.6, 2.55, 20.03], [6.1, 5.18, 20.01], [7.62, 7.78, 19.95], [4.6, 2.54, 19.9], [3.79, 1.31, 22.15], [10.63, 2.57, 22.5], [8.43, 1.29, 22.16], [6.06, 2.59, 22.18], [6.07, 5.16, 22.48], [12.87, 6.44, 22.18], [10.64, 5.1, 22.15], [8.3, 6.46, 22.19], [6.1, 5.15, 1.38], [10.6, 5.14, 1.34], [3.84, 1.22, 1.34], [8.34, 1.21, 1.38], [7.22, 3.15, 3.63], [2.7, 3.15, 3.64], [9.46, 7.07, 3.62], [4.95, 7.07, 3.63], [8.35, 1.16, 5.88], [3.83, 1.16, 5.89], [10.6, 5.07, 5.88], [6.09, 5.07, 5.9], [4.93, 6.99, 8.15], [9.47, 7.01, 8.09], [2.7, 3.09, 8.14], [7.22, 3.07, 8.17], [5.96, 4.76, 10.47], [10.62, 5.04, 10.39], [3.91, 1.21, 10.44], [8.3, 1.13, 10.39], [4.64, 2.64, 12.72], [6.12, 5.24, 12.91], [7.63, 7.88, 12.77], [7.6, 2.63, 12.76], [9.1, 5.2, 12.66], [10.63, 7.88, 12.69], [10.63, 2.64, 12.66], [12.16, 5.19, 12.71], [13.62, 7.83, 12.73], [6.11, 1.75, 13.88], [7.62, 4.34, 13.92], [9.12, 6.96, 13.81], [9.13, 1.74, 13.87], [10.61, 4.35, 13.86], [12.12, 6.95, 13.84], [3.1, 1.76, 13.88], [4.6, 4.35, 13.94], [6.1, 6.99, 13.9], [4.62, 0.86, 15.06], [6.1, 3.45, 15.12], [7.62, 6.1, 15.1], [7.61, 0.85, 15.05], [9.12, 3.47, 15.08], [10.61, 6.08, 15.03], [1.59, 0.86, 15.08], [3.1, 3.47, 15.08], [4.58, 6.1, 15.11], [10.61, 7.8, 16.3], [7.63, 2.59, 16.34], [9.11, 5.18, 16.32], [13.63, 7.82, 16.33], [10.62, 2.59, 16.33], [12.11, 5.18, 16.33], [7.58, 7.82, 16.33], [4.58, 2.59, 16.34], [6.1, 5.2, 16.36], [9.08, 6.91, 17.53], [6.1, 1.72, 17.54], [7.59, 4.31, 17.63], [12.12, 6.92, 17.53], [9.11, 1.69, 17.58], [10.61, 4.32, 17.58], [6.08, 6.92, 17.63], [3.09, 1.7, 17.58], [4.6, 4.32, 17.61], [8.35, 6.45, 1.31], [6.08, 7.75, 1.36], [3.83, 6.45, 1.36], [10.59, 7.75, 1.31], [6.1, 2.53, 1.36], [3.81, 3.82, 1.42], [1.6, 2.54, 1.43], [8.34, 3.84, 1.36], [9.48, 4.47, 3.63], [7.2, 5.76, 3.65], [4.97, 4.46, 3.66], [11.71, 5.76, 3.64], [7.22, 0.54, 3.64], [4.95, 1.83, 3.64], [2.72, 0.54, 3.63], [9.46, 1.83, 3.65], [10.62, 2.47, 5.91], [8.33, 3.77, 5.92], [6.1, 2.48, 5.92], [3.82, 3.76, 5.91], [12.87, 6.39, 5.93], [10.57, 7.68, 5.91], [8.34, 6.38, 5.9], [6.07, 7.68, 5.93], [2.72, 0.45, 8.27], [9.46, 1.74, 8.14], [7.23, 0.47, 8.15], [4.95, 1.78, 8.18], [4.94, 4.38, 8.21], [11.72, 5.7, 8.18], [9.46, 4.42, 8.22], [7.2, 5.66, 8.28], [12.97, 6.43, 10.48], [10.52, 7.55, 10.22], [6.15, 2.27, 10.5], [3.67, 3.72, 10.51], [10.61, 2.22, 10.21], [8.42, 3.74, 10.51], [7.19, 6.86, 10.38]]}, "run_times": ["search for forms and paths on the learned potential PET-MAD (134 atoms): 980 s on 16 vCPUs (AMD EPYC).", "force constants on the learned potential PET-MAD, from which DFT's optimiser starts, 6 runs (134 atoms): 35 to 158 s each on 8 vCPUs (AMD EPYC, Intel Xeon).", "r²SCAN relaxations of forms, paths and saddles in the DFT code, 8 runs (134 atoms): 20 to 131 s each on one H100.", "search for forms and paths on the learned potential PET-MAD, 11 runs (80 to 134 atoms): 2 to 214 s each on 8 vCPUs (AMD EPYC, Intel Xeon).", "r²SCAN single point, with a search for lower electronic states, in the DFT code, 8 runs (134 to 432 atoms): 40 to 106 s each on one H100.", "PBEsol stresses of the perfect crystal, for its lattice, in the DFT code (3 atoms): 20 s on 16 vCPUs (AMD EPYC).", "PBEsol single point, with a search for lower electronic states, in the DFT code, 6 runs (134 to 432 atoms): 25 to 31 s each on one H100.", "RPBE stresses of the perfect crystal, for its lattice, in the DFT code (3 atoms): 19 s on 16 vCPUs (AMD EPYC).", "RPBE single point, with a search for lower electronic states, in the DFT code, 6 runs (134 to 432 atoms): 24 to 39 s each on one H100.", "r²SCAN single point, with a search for lower electronic states, in the DFT code (135 atoms): 41 s on one H200.", "PBEsol single point, with a search for lower electronic states, in the DFT code (135 atoms): 19 s on one H200.", "RPBE single point, with a search for lower electronic states, in the DFT code (135 atoms): 23 s on one H200.", "r²SCAN relaxations of forms, paths and saddles in the DFT code, 7 runs (80 atoms): 114 to 560 s each on 8 vCPUs (AMD EPYC 9755).", "r²SCAN single point, with a search for lower electronic states, in the DFT code, 9 runs (80 to 81 atoms): 231 to 566 s each on 8 vCPUs (AMD EPYC, AMD EPYC 9755).", "PBEsol single point, with a search for lower electronic states, in the DFT code, 5 runs (80 to 81 atoms): 141 to 241 s each on 8 vCPUs (AMD EPYC, AMD EPYC 9755).", "RPBE single point, with a search for lower electronic states, in the DFT code, 5 runs (80 to 81 atoms): 97 to 246 s each on 8 vCPUs (AMD EPYC, AMD EPYC 9755).", "r²SCAN relaxation (80 atoms): 80 s on 8 vCPUs (AMD EPYC 9755).", "rev-vdW-DF2 stresses of the perfect crystal, for its lattice, in the DFT code (3 atoms): 36 s on 16 vCPUs (Intel Xeon).", "rev-vdW-DF2 single point, with a search for lower electronic states, in the DFT code, 2 runs (80 to 81 atoms): 126 to 254 s each on 8 vCPUs (AMD EPYC, AMD EPYC 9755).", "r²SCAN relaxation (431 atoms): 24 s on one H100.", "rev-vdW-DF2 single point, with a search for lower electronic states, in the DFT code, 2 runs (431 to 432 atoms): 31 to 35 s each on one H100."]}